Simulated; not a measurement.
{"subject": "a clean grain boundary", "material": "MoSi2 (C11b)", "boundary": "(103)[010] symmetric tilt boundary", "method": "Plane-wave PAW DFT in our DFT code, at 0 K, without vibrations or spin–orbit coupling. The cell is a periodic bicrystal of 36 atoms, with two equivalent boundaries about 12 Å apart. r²SCAN relaxed its atoms (to 0.01 eV/Å, from a shaken start in place of the program's test for saddles) and its third vector, with the other two held at r²SCAN's bulk lattice. The boundary's energy is the bicrystal's excess over the perfect crystal, on the same k-points in the plane. The work of separation is the energy to part one boundary into two faces in the same repeat, so it has no plastic work and no larger reconstruction. The faces are as the cut leaves them, and may keep part of the boundary. r²SCAN relaxed the faces on a coarser mesh, and their energy is on the bicrystal's. The values in PBEsol and RPBE are single points on r²SCAN's structures, scaled evenly to each method's own bulk volume. The bicrystal's mesh has 168 k-points, a Gaussian smearing of 0.15 eV is extrapolated to none, and the smooth cutoff's middle is 450 eV in r²SCAN, 450 eV in PBEsol and 450 eV in RPBE. The search for lower electronic states was on for these energies.", "search": "Potentials only proposed the structures. 3,470 trials, many with annealing, varied the grains' slide and the boundary's number of atoms, in repeats of up to 5 coincidence cells, at the crystal's own composition. Most ran on the learned potential NEP89, and the learned potential PET-MAD ranked the best. The first two searches, which were independent, ended on the same energy. No other form came close on the potential, and r²SCAN relaxed this one. The cut is the weakest that the potential found among 22 flat and wavy ones.", "lab_check": "Our energies of conducting compounds' boundaries have no lab check, as we found no usable measurement.", "our_tests": "These are of samples from all our crystals. Of 62 boundaries searched again, about three times as long and from other seeds, 4 fell by 3 to 5% in energy and no other by over 1%. In 30, grains 1.7 times as thick changed the energy by 1.3% on average (at most 6.5%), and the excess volume by 0.03 Å (10% of its mean). Relaxing 13 again, with no symmetry and the program's own tolerances and test for saddles, left 12 within 0.5%, while one grain of the other transformed. On six, VASP's r²SCAN was within 3% of our DFT code's in the work of separation, and in the energy within 4%, or 0.003 J/m² for a twin of 0.02.", "doubts": ["Its work of separation is an upper bound, as a larger repeat or a further search may find a weaker cut."], "geometry": {"relation": "The upper grain is the lower one turned by 180° about the boundary's normal.", "disorientation_deg": 78, "lower_grain's_directions": {"x": "[010]", "y": "[-301]"}, "r²SCAN_lattice_constants_A": [3.202, 3.202, 7.818], "in_series": ["symmetric tilt about [010], at 78° (the tilt angle, which is 0° on (001))", "twins by 180° about the boundary's normal"]}, "boundary_energy_J_m2": {"r²SCAN": 0.788, "PBEsol": 0.746, "RPBE": 0.711}, "work_of_separation_J_m2": {"r²SCAN": 4.03, "PBEsol": 4.33, "RPBE": 3.44}, "agreement": "The methods agree on the sign of the boundary's energy, and span 10% of r²SCAN's value. The methods agree on the sign of the work of separation, and span 22% of r²SCAN's value.", "r²SCAN_form": {"about": "A bond joins unlike atoms within 3.28 Å, so any between like atoms go uncounted. An atom is disturbed if its nearest shells, of twelve or more atoms, lie, as a root mean square, over a tenth of the shortest bond from their places in either grain. A hole's radius is the distance from its middle to the nearest nucleus. Counts are for one boundary.", "excess_volume_A3_per_A2": 0.0, "repeat_in_coincidence_cells": 1, "repeat's_area_A2": 19.8, "the_boundary's_plane_is": "no mirror or glide plane", "disturbed_atoms_per_nm2": 15.1, "net_bonds_missing_per_nm2": 0.0, "bonds_cut_in_separation_per_nm2": 30.3, "shortest_distances_A": {"bicrystal": {"Mo–Mo": 3.19, "Mo–Si": 2.57, "Si–Si": 2.57}, "bulk": {"Mo–Mo": 3.2, "Mo–Si": 2.6, "Si–Si": 2.58}}, "roomiest_hole's_radius_A": {"bicrystal": 1.75, "bulk": 1.73}}, "r²SCAN_sites": {"about": "The 3 most disturbed of the boundary's unlike sites, and then the bulk's.", "columns": ["element", "height_over_the_boundary_A", "in_each_repeat", "bonds", "shortest_bond_A", "mean_bond_A", "voronoi_volume_A3", "bader_charge_e"], "rows": [["Si", 0.0, 1, 6, 2.57, 2.6, 13.4, -0.11], ["Si", 0.0, 1, 4, 2.58, 2.61, 13.5, -0.12], ["Mo", 0.0, 1, 10, 2.57, 2.6, 13.1, 0.1], ["Mo", "bulk", null, 10, 2.6, 2.61, 13.3, 0.16], ["Si", "bulk", null, 5, 2.6, 2.61, 13.4, -0.08]]}, "r²SCAN_structure": {"about": "The relaxed bicrystal, in Cartesian Å. One boundary lies at z = 12.12, and the other at about 0.", "cell": [[3.202, 0.0, 0.0], [1.601, 6.192, 0.0], [0.0, 0.0, 24.246]], "atoms": ["Si 2.40 0.17 0.00", "Si 0.80 2.33 0.00", "Mo 2.40 4.34 0.00", "Si 4.04 3.92 2.02", "Si 2.44 6.00 2.02", "Mo 2.47 1.86 2.02", "Si 0.84 1.44 4.03", "Mo 4.04 5.58 4.04", "Si 2.44 3.52 4.06", "Si 2.44 5.15 6.05", "Mo 0.84 3.10 6.06", "Si 2.44 1.04 6.08", "Si 2.44 2.67 8.07", "Mo 0.84 0.61 8.08", "Si 4.04 4.76 8.09", "Mo 2.47 4.33 10.10", "Si 2.44 0.20 10.10", "Si 0.84 2.28 10.10", "Si 2.40 6.02 12.12", "Si 4.00 3.86 12.12", "Mo 2.40 1.85 12.12", "Si 0.77 2.28 14.14", "Si 2.36 0.20 14.14", "Mo 2.33 4.33 14.14", "Si 3.96 4.76 16.15", "Mo 0.76 0.61 16.16", "Si 2.36 2.67 16.18", "Si 2.36 1.04 18.17", "Mo 3.96 3.10 18.18", "Si 2.36 5.15 18.20", "Si 2.36 3.52 20.19", "Mo 3.96 5.58 20.21", "Si 0.76 1.44 20.22", "Mo 2.33 1.86 22.22", "Si 2.36 6.00 22.23", "Si 3.97 3.92 22.23"]}, "run_times": ["search for the boundary's low forms, on the learned potential NEP89 (in LAMMPS) and the learned potential PET-MAD, 2 runs: 447 to 1,178 s each on 16 vCPUs (Intel Xeon).", "r²SCAN relaxation of the bulk, in our DFT code (3 atoms): 138 s on 16 vCPUs (AMD EPYC).", "r²SCAN relaxation of one form of the boundary, with single points of it and of the perfect crystal, in our DFT code (36 atoms): 72 s on 16 vCPUs (AMD EPYC).", "choice of the supercell (180 atoms): 2 s on 16 vCPUs (Intel Xeon).", "r²SCAN relaxation of the boundary's supercell, in our DFT code, 2 runs (180 atoms): 59 to 70 s each on 16 vCPUs (AMD EPYC).", "search for the weakest cut, on the learned potential PET-MAD (36 atoms): 32 s on 16 vCPUs (Intel Xeon).", "r²SCAN relaxation and single point of the cleaved cell, in our DFT code (36 atoms): 199 s on 16 vCPUs (AMD EPYC).", "r²SCAN single points of the bicrystal and the perfect crystal, in our DFT code (36 atoms): 164 s on 16 vCPUs (AMD EPYC).", "PBEsol relaxation of the bulk, in our DFT code (3 atoms): 99 s on 16 vCPUs (AMD EPYC).", "PBEsol single points of the bicrystal and the perfect crystal, in our DFT code (36 atoms): 63 s on 16 vCPUs (AMD EPYC).", "PBEsol single point of the cleaved cell, in our DFT code (36 atoms): 72 s on 16 vCPUs (AMD EPYC).", "RPBE relaxation of the bulk, in our DFT code (3 atoms): 151 s on 16 vCPUs (AMD EPYC).", "RPBE single points of the bicrystal and the perfect crystal, in our DFT code (36 atoms): 66 s on 16 vCPUs (AMD EPYC).", "RPBE single point of the cleaved cell, in our DFT code (36 atoms): 98 s on 16 vCPUs (AMD EPYC)."]}